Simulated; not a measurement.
{"series": "Core-level shifts of the host's atoms around a guest on a site of Si next to F on a site of O in α-quartz SiO₂", "what_changes": "the guest and the charge, and with them at times the shape or the kind of site", "about": "These values are gathered from the members' own records, and the series may have further members that aren't given here. A pair of members is compared in the methods that have both. The methods disagree on it if two put it in opposite orders, each by more than any stated margin, and it's otherwise too close to tell if one is within that margin. Signs are counted likewise. A percentage is null where the mean size is within the margin. Agreement between methods doesn't show that they're right.", "quantities": [{"quantity": "the O 1s shift of any O that is bonded to H, or else of the defect's own O, or else of the one whose bonds it changes most, or if our count of bonds finds none, of the one within 5.5 Å that has the largest initial-state shift, against its own site in the perfect crystal (or, if it's on none, the mean of the sites), in eV", "methods_and_checks": ["Each is a ΔSCF shift in VASP, with a whole core hole, on r²SCAN's structure in a cell of 144 sites, and is positive for a higher binding energy. A small v is a vacancy. This method missed its lab check: r²SCAN's shifts of hosts' atoms were a mean 56% off those measured for the same bonds at surfaces, at interfaces and in films, mostly too large at charged defects and too small at neutral ones, and its shifts of guests were 89% off. That of Si–H in silicon had the wrong sign, and no metal's line was checked."], "members": [{"member": "Al_Si–F_O(0)", "note": "The O is on or near a site of its own, 1.7 Å from the nearest part of the defect, and has 1 Si at 1.59 Å and 1 Al at 1.70 Å. Another O's initial-state shift in r²SCAN is the other way, +0.59 eV against this one's -0.94.", "r²SCAN": -1.02, "HSE06": -1.02, "PBEsol": -0.98}, {"member": "As_Si–F_O(0)", "note": "The O is on or near a site of its own, 1.7 Å from the nearest part of the defect, and has 1 Si at 1.63 Å and 1 As at 1.79 Å.", "r²SCAN": -0.77, "HSE06": -0.76, "PBEsol": -0.75}, {"member": "B_Si–F_O(0)", "note": "The O is on or near a site of its own, 1.4 Å from the nearest part of the defect, and has 1 B at 1.37 Å and 1 Si at 1.62 Å. Another O's initial-state shift in r²SCAN is the other way, +0.19 eV against this one's -0.10.", "r²SCAN": -0.07, "HSE06": -0.06, "PBEsol": -0.06}, {"member": "C_Si–F_O(+1)", "note": "The O is on or near a site of its own, 1.3 Å from the nearest part of the defect, and has 1 C at 1.28 Å and 1 Si at 1.71 Å.", "r²SCAN": 2.89, "HSE06": 2.94, "PBEsol": 2.78}], "agreement": {"margin": 0.1, "all methods": {"on_each_member's_sign": {"agree": 3, "disagree": 0, "too_close_to_tell": 1}, "on_each_pair's_order": {"agree": 6, "disagree": 0}}, "HSE06 against r²SCAN": {"on_each_member's_sign": {"agree": 3, "disagree": 0, "too_close_to_tell": 1}, "on_each_pair's_order": {"agree": 6, "disagree": 0}, "mean_difference": 0.0175, "mean_absolute_difference_as_percent_of_the_mean_size": 1.5, "mean_absolute_difference_in_changes_between_members_as_percent_of_their_mean_size": 1.2}, "PBEsol against r²SCAN": {"on_each_member's_sign": {"agree": 3, "disagree": 0, "too_close_to_tell": 1}, "on_each_pair's_order": {"agree": 6, "disagree": 0}, "mean_difference": -0.01, "mean_absolute_difference_as_percent_of_the_mean_size": 3.8, "mean_absolute_difference_in_changes_between_members_as_percent_of_their_mean_size": 3.7}}}, {"quantity": "the Si 2p shift of the defect's own Si, or else of the one whose bonds it changes most, or if our count of bonds finds none, of the one within 5.5 Å that has the largest initial-state shift, against its own site in the perfect crystal (or, if it's on none, the mean of the sites), in eV", "methods_and_checks": ["Each is a ΔSCF shift in VASP, with a whole core hole, on r²SCAN's structure in a cell of 144 sites, and is positive for a higher binding energy. A small v is a vacancy. This method missed its lab check: r²SCAN's shifts of hosts' atoms were a mean 56% off those measured for the same bonds at surfaces, at interfaces and in films, mostly too large at charged defects and too small at neutral ones, and its shifts of guests were 89% off. That of Si–H in silicon had the wrong sign, and no metal's line was checked. In our tests on a few gas molecules, the frozen core of this PAW file for Si made Si 2p shifts about 10% larger than all-electron ΔSCF's in PySCF with bonds to F or Cl, and about 20% with bonds to O."], "members": [{"member": "As_Si–F_O(-2)", "note": "The Si is on or near a site of its own, 1.3 Å from the nearest part of the defect, and has 3 O at 1.66 to 1.72 Å, 1 F at 1.74 Å and 1 As at 2.50 Å.", "r²SCAN": -2.64, "HSE06": -2.6, "PBEsol": -2.6}, {"member": "C_Si–F_O(-1)", "note": "The Si is on or near a site of its own, 1.1 Å from the nearest part of the defect, and has 1 F at 1.66 Å, 3 O at 1.66 to 1.74 Å and 1 C at 2.15 Å.", "r²SCAN": -1.26, "HSE06": -1.22, "PBEsol": -1.28}], "agreement": {"margin": 0.1, "all methods": {"on_each_member's_sign": {"agree": 2, "disagree": 0}, "on_each_pair's_order": {"agree": 1, "disagree": 0}}, "HSE06 against r²SCAN": {"on_each_member's_sign": {"agree": 2, "disagree": 0}, "on_each_pair's_order": {"agree": 1, "disagree": 0}, "mean_difference": 0.04, "mean_absolute_difference_as_percent_of_the_mean_size": 2.1, "mean_absolute_difference_in_changes_between_members_as_percent_of_their_mean_size": 0.0}, "PBEsol against r²SCAN": {"on_each_member's_sign": {"agree": 2, "disagree": 0}, "on_each_pair's_order": {"agree": 1, "disagree": 0}, "mean_difference": 0.01, "mean_absolute_difference_as_percent_of_the_mean_size": 1.5, "mean_absolute_difference_in_changes_between_members_as_percent_of_their_mean_size": 4.3}}}]}